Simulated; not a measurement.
{"formula": "Tl3SeAt", "space_group": "R-3m", "property": "relaxed structure and formation energy", "method": {"name": "r²SCAN+rVV10", "program": "our DFT code", "known_error": "On compounds with a large volume per atom in our tests, it missed measured formation enthalpies by 0.06 eV per atom and volumes by 1.7% on average."}, "notes": ["A learned potential took the relaxation's first steps, and DFT finished it. No distortion of lower symmetry was looked for, except any that an order of spins or orbitals brings, so the crystal may be unstable against one.", "The values with spin–orbit coupling rest on a further run, with no atom moved. All the others leave it out. In our tests on six compounds, our DFT code and VASP differed by 0.01 eV per atom on average in the coupling's effect on the formation energy.", "The hull is built from a list of measured and predicted phases of these elements, in the same method. Most of those were relaxed by a learned potential and then loosely by DFT, which in a few left the potential's cell as it was.", "Nearly all the compounds of At from which the hull is built are copies of like elements' compounds, so a missing competing phase is likelier than usual.", "Spin–orbit coupling, left out unless a result names it, is strong in At. In our r²SCAN tests it raised four astatides' formation energies by 0.2 eV per At atom, lowered KAtF₄'s by as much, and narrowed the astatides' gaps by up to 0.9 eV.", "Astatine has no stable isotope, so this crystal is radioactive.", "Without spin–orbit coupling, a narrow gap in r²SCAN+rVV10 of a compound of Sb, Te, Hg or Tl can be too wide as well as too narrow.", "With spin–orbit coupling a gap in r²SCAN+rVV10 is usually too narrow, so it needn't be nearer the real one than the gap without."], "structure": {"cell": {"a": 7.464, "c": 22.118}, "sites": [["Tl", "18h", 0.1597, 0.8403, 0.4283], ["Se", "6c", 0, 0, 0.323], ["At", "6c", 0, 0, 0.0991]], "relaxed_in": "r²SCAN+rVV10", "before_relaxation": {"source": "a guess, made by putting other elements into another crystal's structure, with its cell estimated from like compounds, by learned potentials and a fit to DFT's volumes", "space_group": "R-3", "cell": {"a": 7.708, "c": 22.346}, "sites": [["Tl", "18f", 0.0181, 0.4841, 0.0931], ["Se", "6c", 0, 0, 0.3188], ["At", "6c", 0, 0, 0.1032]]}}, "values": {"formation_energy_eV_per_atom": -0.465, "energy_above_hull_meV_per_atom": 37, "band_gap_eV": 1.16, "gap_is_direct": false, "least_direct_gap_eV": 1.51, "density_g_per_cm3": 8.42, "volume_Å3_per_atom": 35.57, "magnetic_order": "none", "formation_energy_with_spin_orbit_eV_per_atom": -0.375, "band_gap_with_spin_orbit_eV": 1.04, "least_direct_gap_with_spin_orbit_eV": 1.27, "dimensions_of_bonding": 3, "is_polar": false, "nearest_neighbours_Å": {"Tl–Se": 2.92, "Tl–At": 3.73}, "neighbours": {"Tl": "2 Se at 2.92 and 3.11 Å (92° apart), 6 Tl (2 at 3.58, 2 at 3.78 and 2 at 3.89 Å) and 3 At (2 at 3.73 and 1 at 3.81 Å)", "Se": "6 Tl (3 at 2.92 and 3 at 3.11 Å)", "At": "9 Tl (6 at 3.73 and 3 at 3.81 Å)"}, "lowest_mixture_of_other_formulas": [{"formula": "Tl5Se2At", "space_group": "I4/mcm", "share_of_atoms": 0.686, "formation_energy_eV_per_atom": -0.478, "structure_is_by_analogy": true}, {"formula": "Tl6SeAt4", "space_group": "P4/mnc", "share_of_atoms": 0.314, "formation_energy_eV_per_atom": -0.553, "structure_is_by_analogy": true}], "energy_above_that_mixture_meV_per_atom": 37}, "notes_on_the_results": {"notes": ["The crystal's relaxation began in space group R-3 with 10 atoms in the primitive cell, and ended within 0.03 Å of the higher symmetry of space group R-3m.", "The formation energy is relative to hcp Tl, trigonal Se and solid At₂ (a calculated form, as the solid has never been made).", "No other structure of this formula was found to lie lower.", "No moments survive from a start with parallel spins.", "The band gap is indirect, from a point near k = (0.07, 0.12, 0.01) to a point near k = (0, 0, 0.75). At their nearest, the two edges' k-points lie 0.27 Å⁻¹ apart. The least direct gap lies at a point near k = (0, 0.46, 0.19). Here k is in the reciprocal axes of the conventional cell.", "Spin–orbit coupling changes the gap by at most a third, and on average narrows the direct gaps by under a third of the least one, so the bands are taken not to be inverted by it."]}, "run_times": {"relaxation_and_ground_state": ["The learned potential PET-MAD, first guess at the structure, which DFT may not use (10 atoms): 12 s on 4 vCPUs (AMD EPYC).", "Our DFT code, r²SCAN+rVV10 single point, 2 runs (10 atoms, 25 k-points): 36 s and 73 s (spin-polarised) on 4 vCPUs (Intel Xeon).", "Our DFT code, r²SCAN+rVV10 relaxation, 2 runs (10 atoms, 25 k-points): 62 s (2 steps) and 9.9 min (23 steps) on 4 vCPUs (Intel Xeon).", "Our DFT code, r²SCAN+rVV10 relaxation (10 atoms, 100 k-points, 3 steps): 30 s on 16 vCPUs (Intel Xeon).", "Our DFT code, r²SCAN+rVV10 single point with band energies, 3 runs (10 atoms, 25 k-points): from 16 s (bands at 50 k-points) to 20 s (bands at 77 k-points) on 16 vCPUs, summing to 52 s.", "Our DFT code, r²SCAN+rVV10 single point with band energies, 2 runs (10 atoms, 25 k-points): 42 s (bands at 15 k-points) and 49 s (bands at 30 k-points) on 4 vCPUs (Intel Xeon).", "Our DFT code, r²SCAN+rVV10+SOC single point with band energies, 2 runs (10 atoms, 25 k-points): 55 s (bands at 10 k-points) and 10 min (with a search for the band edges over many further k-points) on 16 vCPUs (Intel Xeon).", "Together these used 4.3 vCPU-hours."]}}